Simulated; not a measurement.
{"material": "Pnma YCuS₂(101) on Immm RbO(011)", "family": "junctions of semiconductors and insulators", "design": {"substrate": "RbO", "film": "YCuS2", "fit": 1}, "method": "One abrupt interface between two stoichiometric slabs in vacuum, at 0 K, with the film strained to the substrate. Indices are on the axes of each space group's standard setting. Each crystal was relaxed beforehand in r²SCAN+rVV10 in VASP. The learned potential PET-MAD ranked its faces and endings, and with D3 chose the arrangement, and but for magnetic metals and some other magnets set the film's thinning and inner displacements and each slab's far face, which DFT holds as they are. r²SCAN+rVV10 in our DFT code (PAW, 480 eV, dipole correction) relaxed up to 6 Å on each side of the interface, and the same atoms of each slab alone, for up to three pairs of endings. The values are those of the pair with the highest work of separation less the cost of its two cuts, which is the potential's less what the bare slabs gain in DFT. Band edges are those of the unstrained bulk crystals in HSE06, plus any spin–orbit shift from r²SCAN in VASP, lined up by the atoms' potentials in each slab's middle, and followed to the interface along any field there.", "check_against_measurements": {"summary": "The valence offsets were compared with published measurements on 103 pairs, whatever face was measured, and the conduction offsets on 40, many of them derived from measured gaps. They were 0.91 and 0.93 eV off (root mean square). Half of the valence offsets were within 0.38 eV, but 19 missed by over 1 eV, and the worst by 3.9 eV. Sorted afterwards, those with a face that is said to be made neutral by a partly filled plane, or with a warning of a field, did no better than predicting no change, and those with a gap of over 6 eV were about 1.2 eV off. The work and the dipole are unchecked. About a fifth of the library was added after this comparison: most of its magnets, ordered alloys and semimetals, every crystal of over 24 atoms, and those with Pr, Nd or a noble gas.", "properties": {"valence offset": {"bar": "missed, with a mean error in a change of 0.92 eV, against a bar of 0.35 and 1.76 for predicting no change", "least_change_taken_as_resolved": "0.95 eV"}, "conduction offset": {"bar": "missed, with a mean error in a change of 0.70 eV, against a bar of 0.35 and 1.42 for predicting no change", "least_change_taken_as_resolved": "0.95 eV"}}}, "known_limit": "Our DFT code often warns that a k-mesh, which is shifted off Γ, lacks the crystal's symmetry. For 107 bulk crystals with that warning, the HSE06 gaps were within 0.1 eV of VASP's. Its effect on the slabs is untested.", "warnings": ["Nothing tests how far the two crystals would react in time, or whether this interface could be grown. Other faces, endings or oxygen contents can give very different values."], "caution": "Some of these results are doubtful; see the notes after them.", "substrate": {"formula": "RbO", "space_group": "Immm", "lattice_lengths_A": [4.14, 5.951, 7.025], "face": "(011)", "cells_in_the_ending": 1, "outer_planes_before_relaxing": "Rb, O at 0.5 Å, O at 1.7 Å, Rb at 2.2 Å", "on_the_relaxed_bare_face": "each element's outermost atom lies at a depth of 0.0 Å for Rb and 0.6 Å for O", "hse06_gap_eV": 3.5, "r2scan_rvv10_gap_without_spin_orbit_coupling_eV": 2.21, "spin_orbit_coupling_included": true, "bare_ionisation_energy_eV": 2.63, "bare_electron_affinity_eV": -0.87}, "film": {"formula": "YCuS2", "space_group": "Pnma", "lattice_lengths_A": [13.398, 3.93, 6.229], "face": "(101)", "cells_in_the_ending": 1, "outer_planes_before_relaxing": "CuS, CuS at 0.8 Å, S at 1.3 Å, Y₂ at 1.7 Å", "on_the_relaxed_bare_face": "each element's outermost atom lies at a depth of 0.0 Å for S, 0.7 Å for Cu and 1.7 Å for Y", "note": "The lattice lengths are the unstrained crystal's, and the bare levels the strained film's.", "hse06_gap_eV": 2.65, "r2scan_rvv10_gap_without_spin_orbit_coupling_eV": 1.89, "spin_orbit_coupling_included": true, "bare_ionisation_energy_eV": 6.19, "bare_electron_affinity_eV": 3.54}, "fit": "2 cells of YCuS₂(101) on 6 of RbO(011), with [010] along [3-11], in 114.3 Å² and 224 atoms; the film is strained by +1.6% and −3.0% in the plane and +0.6% along its normal", "values": {"valence_offset_eV": -1.53, "conduction_offset_eV": -2.38, "work_of_separation_J_per_m2": 0.29, "shortest_distance_across_A": 3.2, "interface_dipole_eV": 2.03, "alignment": "staggered (type II), with the lower conduction edge in YCuS₂ and the higher valence edge in RbO"}, "standard_errors": {}, "definitions": {"valence_offset_eV": "The film's valence edge less the substrate's.", "conduction_offset_eV": "The film's conduction edge less the substrate's.", "work_of_separation_J_per_m2": "The energy to part the interface into two relaxed slabs, with the film still strained.", "shortest_distance_across_A": "The shortest distance between an atom of the substrate and one of the film.", "interface_dipole_eV": "How far joining raises the film's levels against the substrate's, from where a common vacuum level puts them."}, "search": ["the learned potential PET-MAD, with D3's dispersion, relaxed 32 placings, and has a work of separation of 0.51 J/m² for this one", "RbO ends, before relaxing and in one cell of its face, in Rb, O at 0.5 Å, O at 1.7 Å, Rb at 2.2 Å", "YCuS₂ ends, before relaxing and in one cell of its face, in CuS, CuS at 0.8 Å, S at 1.3 Å, Y₂ at 1.7 Å"], "other_endings": [], "bonding": "shortest distance across 3.20 Å (S–Rb, the film's atom first); contacts within 1.17 times their covalent radii and 0.7 Å of both atoms' shortest: S–Rb 5.2 per nm² at 3.20–3.75 Å, Cu–Rb 4.4 per nm² at 3.42–3.99 Å", "structure": {"cell_A": [[-6.21, 4.603, 0.0], [-6.21, -13.81, 0.0], [0.0, 0.0, 53.76]], "symbols": "Rb O O Rb Rb O O Rb Rb O O Rb Rb O O Rb Rb O O Rb Rb O O Rb Rb O O Rb Rb O O Rb Rb O O Rb Rb O O Rb Rb O O Rb Rb O O Rb Rb O O Rb Rb O O Rb Rb O O Rb Rb O O Rb Rb O O Rb Rb O O Rb Rb O O Rb Rb O O Rb Rb O O Rb Rb O O Rb Rb O O Rb Rb O O Rb S Cu Cu S S Y Y S S Y Y S S Cu Cu S S Cu Cu S S Y Y S S Y Y S S Cu Cu S S Cu Cu S S Y Y S S Y Y S S Cu Cu S S Cu Cu S S Y Y S S Y Y S S Cu Cu S S Cu Cu S S Y Y S S Y Y S S Cu Cu S S Cu Cu S S Y Y S S Y Y S S Cu Cu S S Cu Cu S S Y Y S S Y Y S S Cu Cu S S Cu Cu S S Y Y S S Y Y S S Cu Cu S", "substrate_atoms": 96, "positions_from_the_learned_potential_A": [[-8.29, -7.58, 6.52], [-8.3, -4.75, 7.07], [-6.23, -8.37, 8.22], [-6.22, -5.56, 8.76], [-6.21, -8.3, 11.08], [-6.21, -5.5, 11.62], [-8.28, -9.13, 12.77], [-8.28, -6.33, 13.31], [-8.28, -9.06, 15.62], [-8.28, -6.26, 16.16], [-8.28, -5.28, 17.32], [-6.22, -7.08, 17.9], [-8.33, -5.24, 20.27], [-6.27, -7.09, 20.76], [-6.24, -6.05, 21.82], [-8.23, -7.72, 22.74], [-4.15, -7.58, 6.52], [-4.16, -4.75, 7.07], [-8.3, -3.76, 8.22], [-8.29, -0.96, 8.76], [-8.28, -3.7, 11.08], [-8.28, -0.9, 11.62], [-4.14, -9.13, 12.77], [-4.14, -6.33, 13.31], [-4.14, -9.06, 15.62], [-4.14, -6.26, 16.16], [-4.14, -5.28, 17.32], [-8.28, -2.48, 17.85], [-4.2, -5.21, 20.18], [-8.32, -2.42, 20.58], [-8.27, -1.38, 21.62], [-4.08, -7.6, 22.61], [-6.22, -2.98, 6.52], [-6.23, -0.15, 7.07], [-4.16, -3.76, 8.22], [-4.15, -0.96, 8.76], [-4.14, -3.7, 11.08], [-4.14, -0.9, 11.62], [-6.21, -4.52, 12.77], [-6.21, -1.73, 13.31], [-6.21, -4.45, 15.62], [-6.21, -1.66, 16.16], [-6.21, -0.68, 17.32], [-4.12, -2.47, 17.88], [-6.16, -0.61, 20.17], [-4.05, -2.43, 20.67], [-4.07, -1.43, 21.76], [-6.18, -3.17, 22.39], [-2.08, -2.98, 6.52], [-2.09, -0.15, 7.07], [-6.23, 0.84, 8.22], [-6.22, 3.65, 8.76], [-6.21, 0.91, 11.08], [-6.21, 3.7, 11.62], [-2.07, -4.52, 12.77], [-2.07, -1.73, 13.31], [-2.07, -4.45, 15.62], [-2.07, -1.66, 16.16], [-2.07, -0.68, 17.32], [-6.2, 2.14, 17.89], [-1.97, -0.66, 20.24], [-6.16, 2.12, 20.75], [-6.16, 3.09, 21.88], [-2.1, -3.29, 22.66], [-4.15, 1.63, 6.52], [-10.37, -9.36, 7.07], [-2.09, 0.84, 8.22], [-8.29, -10.16, 8.76], [-2.07, 0.91, 11.08], [-8.28, -10.11, 11.62], [-4.14, 0.08, 12.77], [-4.14, 2.88, 13.31], [-4.14, 0.15, 15.62], [-4.14, 2.95, 16.16], [-10.35, -9.88, 17.32], [-8.27, -11.67, 17.91], [-10.28, -9.86, 20.31], [-8.22, -11.67, 20.77], [-8.23, -10.72, 21.94], [-4.1, 1.32, 22.53], [-6.22, -12.18, 6.52], [-6.23, -9.36, 7.07], [-10.37, -8.37, 8.22], [-10.36, -5.56, 8.76], [-10.35, -8.3, 11.08], [-10.35, -5.5, 11.62], [-6.21, -13.73, 12.77], [-6.21, -10.93, 13.31], [-6.21, -13.66, 15.62], [-6.21, -10.86, 16.16], [-6.21, -9.88, 17.32], [-10.35, -7.07, 17.91], [-6.17, -9.83, 20.33], [-10.33, -7.11, 20.81], [-10.34, -6.11, 21.92], [-6.19, -12.48, 22.57], [-6.42, 2.3, 47.24], [-8.26, -12.13, 46.59], [-4.63, -4.46, 46.19], [-3.78, -6.56, 46.29], [-9.29, -10.29, 45.76], [-6.32, -6.72, 45.16], [-1.69, -1.06, 45.52], [-3.54, -3.01, 44.9], [-5.72, -9.15, 44.39], [-7.54, -11.18, 43.82], [-2.83, -5.29, 43.79], [-6.08, 2.76, 43.42], [-5.49, -5.62, 42.91], [-4.81, -7.94, 42.67], [-4.13, 2.16, 42.22], [-8.94, -9.83, 42.01], [-8.17, 0.15, 41.45], [-6.76, 1.94, 41.31], [-6.09, -6.35, 40.78], [-5.38, -8.59, 40.53], [-1.7, -0.95, 40.09], [-8.02, -8.88, 39.69], [-3.38, -3.14, 39.64], [-5.16, -5.1, 39.12], [-7.38, -11.23, 38.68], [-6.04, 2.92, 38.16], [-4.51, -7.45, 38.12], [-7.73, 0.73, 37.71], [-7.16, -7.74, 37.28], [-6.44, -9.98, 37.02], [-2.67, -2.16, 36.49], [-1.26, -0.37, 36.36], [-3.61, -6.5, 35.76], [-2.21, -4.71, 35.63], [-7.75, -8.39, 35.1], [-7.03, -10.64, 34.85], [-3.35, -3.0, 34.41], [-9.68, -10.92, 34.0], [-5.04, -5.18, 33.96], [-6.81, -7.14, 33.44], [-5.93, 2.83, 33.0], [-7.7, 0.87, 32.48], [-6.17, -9.5, 32.44], [-3.18, -5.92, 32.03], [-8.81, -9.78, 31.59], [-8.1, -12.03, 31.34], [-4.32, -4.21, 30.81], [-2.92, -2.42, 30.68], [-5.26, -8.56, 30.08], [-3.85, -6.75, 29.94], [-9.38, -10.42, 29.45], [-2.5, 1.06, 29.21], [-5.0, -5.03, 28.71], [-2.06, -1.55, 28.37], [-6.64, -7.2, 28.29], [-8.48, -9.21, 27.7], [-7.55, 0.81, 27.16], [-3.17, -5.79, 26.75], [-7.89, -11.65, 26.97], [-4.89, -8.07, 26.3], [-1.09, -0.25, 25.71], [-6.45, 2.27, 25.9], [-5.91, -6.21, 25.49], [-4.59, -4.52, 24.93], [-3.32, -0.0, 47.24], [-11.36, -9.83, 46.59], [-7.74, -2.16, 46.19], [-6.89, -4.26, 46.29], [-6.18, -12.59, 45.76], [-9.43, -4.42, 45.16], [-4.8, 1.24, 45.52], [-6.65, -0.71, 44.9], [-8.83, -6.84, 44.39], [-10.65, -8.88, 43.82], [-5.93, -2.99, 43.79], [-2.98, 0.46, 43.42], [-8.59, -3.31, 42.91], [-7.91, -5.63, 42.67], [-1.02, -0.14, 42.22], [-5.84, -12.13, 42.01], [-5.06, -2.15, 41.45], [-3.66, -0.36, 41.31], [-9.2, -4.04, 40.78], [-8.48, -6.29, 40.53], [-4.8, 1.35, 40.09], [-11.13, -6.57, 39.69], [-6.49, -0.83, 39.64], [-8.26, -2.79, 39.12], [-10.48, -8.93, 38.68], [-2.94, 0.62, 38.16], [-7.61, -5.15, 38.12], [-4.62, -1.57, 37.71], [-10.26, -5.44, 37.28], [-9.55, -7.68, 37.02], [-5.77, 0.14, 36.49], [-4.37, 1.93, 36.36], [-6.72, -4.19, 35.76], [-5.31, -2.4, 35.63], [-10.85, -6.09, 35.1], [-10.14, -8.34, 34.85], [-6.46, -0.7, 34.41], [-6.57, -13.22, 34.0], [-8.14, -2.88, 33.96], [-9.92, -4.84, 33.44], [-2.82, 0.53, 33.0], [-4.59, -1.43, 32.48], [-9.27, -7.2, 32.44], [-6.28, -3.61, 32.03], [-5.71, -12.09, 31.59], [-11.2, -9.72, 31.34], [-7.43, -1.91, 30.81], [-6.02, -0.12, 30.68], [-8.36, -6.26, 30.08], [-6.96, -4.44, 29.94], [-6.27, -12.72, 29.45], [-5.61, 3.36, 29.21], [-8.1, -2.74, 28.71], [-5.17, 0.75, 28.35], [-9.76, -4.91, 28.31], [-5.37, -11.51, 27.69], [-4.45, -1.53, 27.21], [-6.26, -3.51, 26.73], [-10.99, -9.36, 26.98], [-7.99, -5.8, 26.3], [-4.21, 2.01, 25.82], [-3.33, -0.09, 25.95], [-9.01, -3.94, 25.6], [-7.74, -2.21, 24.98]], "relaxed_positions_A": [[-8.29, -7.58, 6.52], [-8.3, -4.75, 7.07], [-6.23, -8.37, 8.22], [-6.22, -5.56, 8.76], [-6.21, -8.3, 11.08], [-6.21, -5.5, 11.62], [-8.28, -9.13, 12.77], [-8.28, -6.33, 13.31], [-8.28, -9.06, 15.62], [-8.28, -6.26, 16.16], [-8.28, -5.28, 17.32], [-6.21, -7.09, 17.88], [-8.33, -5.24, 20.22], [-6.25, -7.08, 20.78], [-6.24, -6.03, 21.84], [-8.26, -7.77, 22.62], [-4.15, -7.58, 6.52], [-4.16, -4.75, 7.07], [-8.3, -3.76, 8.22], [-8.29, -0.96, 8.76], [-8.28, -3.7, 11.08], [-8.28, -0.9, 11.62], [-4.14, -9.13, 12.77], [-4.14, -6.33, 13.31], [-4.14, -9.06, 15.62], [-4.14, -6.26, 16.16], [-4.14, -5.28, 17.32], [-8.28, -2.49, 17.83], [-4.2, -5.2, 20.14], [-8.32, -2.42, 20.59], [-8.28, -1.36, 21.62], [-4.09, -7.66, 22.52], [-6.22, -2.98, 6.52], [-6.23, -0.15, 7.07], [-4.16, -3.76, 8.22], [-4.15, -0.96, 8.76], [-4.14, -3.7, 11.08], [-4.14, -0.9, 11.62], [-6.21, -4.52, 12.77], [-6.21, -1.73, 13.31], [-6.21, -4.45, 15.62], [-6.21, -1.66, 16.16], [-6.21, -0.68, 17.32], [-4.13, -2.48, 17.85], [-6.17, -0.58, 20.12], [-4.06, -2.42, 20.69], [-4.09, -1.38, 21.74], [-6.19, -3.18, 22.32], [-2.08, -2.98, 6.52], [-2.09, -0.15, 7.07], [-6.23, 0.84, 8.22], [-6.22, 3.65, 8.76], [-6.21, 0.91, 11.08], [-6.21, 3.7, 11.62], [-2.07, -4.52, 12.77], [-2.07, -1.73, 13.31], [-2.07, -4.45, 15.62], [-2.07, -1.66, 16.16], [-2.07, -0.68, 17.32], [-6.21, 2.14, 17.87], [-1.99, -0.63, 20.2], [-6.17, 2.14, 20.8], [-6.19, 3.15, 21.89], [-2.12, -3.28, 22.58], [-4.15, 1.63, 6.52], [-10.37, -9.36, 7.07], [-2.09, 0.84, 8.22], [-8.29, -10.16, 8.76], [-2.07, 0.91, 11.08], [-8.28, -10.11, 11.62], [-4.14, 0.08, 12.77], [-4.14, 2.88, 13.31], [-4.14, 0.15, 15.62], [-4.14, 2.95, 16.16], [-10.35, -9.88, 17.32], [-8.28, -11.68, 17.89], [-10.3, -9.83, 20.25], [-8.24, -11.66, 20.82], [-8.24, -10.64, 21.91], [-4.12, 1.32, 22.48], [-6.22, -12.18, 6.52], [-6.23, -9.36, 7.07], [-10.37, -8.37, 8.22], [-10.36, -5.56, 8.76], [-10.35, -8.3, 11.08], [-10.35, -5.5, 11.62], [-6.21, -13.73, 12.77], [-6.21, -10.93, 13.31], [-6.21, -13.66, 15.62], [-6.21, -10.86, 16.16], [-6.21, -9.88, 17.32], [-10.35, -7.08, 17.88], [-6.18, -9.82, 20.26], [-10.33, -7.09, 20.83], [-10.35, -6.05, 21.9], [-6.2, -12.47, 22.54], [-6.4, 2.3, 47.22], [-8.24, -12.13, 46.57], [-4.61, -4.46, 46.16], [-3.76, -6.56, 46.27], [-9.27, -10.29, 45.73], [-6.3, -6.72, 45.13], [-1.67, -1.06, 45.49], [-3.52, -3.01, 44.88], [-5.7, -9.15, 44.37], [-7.52, -11.18, 43.79], [-2.81, -5.3, 43.77], [-6.06, 2.76, 43.4], [-5.47, -5.62, 42.89], [-4.79, -7.94, 42.65], [-4.11, 2.16, 42.2], [-8.92, -9.83, 41.98], [-8.15, 0.15, 41.42], [-6.74, 1.94, 41.29], [-6.07, -6.35, 40.76], [-5.36, -8.6, 40.51], [-1.67, -0.96, 40.07], [-8.0, -8.88, 39.66], [-3.36, -3.14, 39.62], [-5.14, -5.1, 39.1], [-7.35, -11.23, 38.66], [-6.02, 2.92, 38.14], [-4.49, -7.46, 38.1], [-7.71, 0.73, 37.69], [-7.13, -7.74, 37.25], [-6.42, -9.98, 37.0], [-2.64, -2.16, 36.47], [-1.24, -0.37, 36.34], [-3.59, -6.5, 35.74], [-2.18, -4.71, 35.61], [-7.73, -8.39, 35.08], [-7.01, -10.64, 34.82], [-3.33, -3.0, 34.39], [-9.66, -10.92, 33.98], [-5.02, -5.18, 33.94], [-6.79, -7.14, 33.42], [-5.9, 2.83, 32.98], [-7.68, 0.87, 32.46], [-6.14, -9.5, 32.41], [-3.15, -5.92, 32.01], [-8.79, -9.79, 31.57], [-8.08, -12.03, 31.31], [-4.3, -4.21, 30.78], [-2.89, -2.42, 30.65], [-5.25, -8.54, 30.07], [-3.85, -6.73, 29.9], [-9.38, -10.43, 29.41], [-2.47, 1.09, 29.2], [-5.0, -5.02, 28.71], [-2.02, -1.51, 28.29], [-6.65, -7.2, 28.26], [-8.47, -9.21, 27.68], [-7.55, 0.79, 27.18], [-3.17, -5.78, 26.69], [-7.88, -11.65, 26.91], [-4.89, -8.07, 26.28], [-1.1, -0.27, 25.73], [-6.46, 2.25, 25.9], [-5.92, -6.22, 25.46], [-4.6, -4.52, 24.9], [-3.3, -0.01, 47.22], [-11.34, -9.83, 46.57], [-7.72, -2.16, 46.16], [-6.87, -4.26, 46.27], [-6.16, -12.59, 45.73], [-9.41, -4.42, 45.13], [-4.78, 1.24, 45.49], [-6.63, -0.71, 44.88], [-8.8, -6.85, 44.37], [-10.63, -8.88, 43.79], [-5.91, -2.99, 43.77], [-2.96, 0.46, 43.4], [-8.57, -3.32, 42.89], [-7.89, -5.64, 42.65], [-1.0, -0.14, 42.2], [-5.82, -12.13, 41.98], [-5.04, -2.15, 41.42], [-3.63, -0.36, 41.29], [-9.18, -4.05, 40.76], [-8.46, -6.29, 40.51], [-4.78, 1.35, 40.07], [-11.11, -6.58, 39.66], [-6.47, -0.84, 39.62], [-8.24, -2.8, 39.1], [-10.46, -8.93, 38.66], [-2.92, 0.61, 38.14], [-7.59, -5.15, 38.1], [-4.6, -1.57, 37.69], [-10.24, -5.44, 37.25], [-9.52, -7.68, 37.0], [-5.75, 0.14, 36.47], [-4.34, 1.93, 36.34], [-6.7, -4.2, 35.74], [-5.29, -2.41, 35.61], [-10.83, -6.09, 35.08], [-10.12, -8.34, 34.82], [-6.44, -0.7, 34.39], [-6.55, -13.22, 33.98], [-8.12, -2.88, 33.94], [-9.9, -4.84, 33.42], [-2.8, 0.53, 32.98], [-4.57, -1.43, 32.46], [-9.25, -7.2, 32.41], [-6.26, -3.62, 32.01], [-5.68, -12.09, 31.57], [-11.18, -9.73, 31.31], [-7.41, -1.91, 30.78], [-6.0, -0.12, 30.65], [-8.35, -6.25, 30.07], [-6.96, -4.43, 29.9], [-6.28, -12.74, 29.41], [-5.58, 3.39, 29.2], [-8.1, -2.73, 28.71], [-5.14, 0.78, 28.29], [-9.76, -4.91, 28.28], [-5.37, -11.52, 27.69], [-4.45, -1.54, 27.22], [-6.26, -3.49, 26.66], [-10.99, -9.35, 26.92], [-7.98, -5.79, 26.29], [-4.21, 2.0, 25.82], [-3.34, -0.1, 25.94], [-9.02, -3.95, 25.57], [-7.76, -2.22, 24.94]], "largest_force_eV_per_A": 0.016}, "notes_on_the_results": {"warnings": ["The joined cell has next to no gap in r²SCAN, so the offsets depend on how the states there are filled."]}, "run_times": ["structure search with the learned potential PET-MAD and D3 (224 atoms): 414 s on 16 vCPUs (AMD EPYC).", "r²SCAN+rVV10 potentials and edges of a bulk crystal in our DFT code, 2 runs (4 to 16 atoms): 5 s each on 16 vCPUs (AMD EPYC).", "HSE06 band edges of a bulk crystal in our DFT code, 2 runs (4 to 16 atoms): 6 to 10 s each on 16 vCPUs (AMD EPYC).", "r²SCAN+rVV10 relaxation of a slab in our DFT code, 3 runs (96 to 224 atoms): 65 to 964 s each on 16 vCPUs (AMD EPYC, Intel Xeon).", "r²SCAN+rVV10 single point of a slab in our DFT code (224 atoms): 327 s on 60 vCPUs (Intel Xeon).", "r²SCAN+rVV10 single point of a slab in our DFT code, 2 runs (96 to 128 atoms): 87 to 127 s each on 16 vCPUs (Intel Xeon)."]}